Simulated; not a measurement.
{"formula": "Ta5Ga2Ge", "space_group": "I4/mcm", "property": "Bader charges", "method": {"name": "r²SCAN, with Bader's analysis of the density", "program": "our DFT code", "known_error": "In our tests on over 100 crystals, our DFT code's and VASP's mean charges of an element differed by 0.01 e in the median, and by about 0.3 e at most, in perchlorates, where our DFT code's match a calculation with all the electrons."}, "notes": ["Sites are numbered by element in the order of the structure's list, and are given only where an element's atoms differ by 0.05 e or more.", "A Bader charge is not an oxidation state: in a salt it's usually smaller, and in an alloy it also counts how the atoms share the space.", "Our own script averages the atoms' charges, and gives any maximum of the density on a bond between two like atoms of a non-metal or metalloid to those atoms.", "Electrons between the atoms, as in an electride, count as an atom's unless the density has a maximum there.", "The values leave out spin–orbit coupling."], "values": {"mean_charges_e": {"Ta": 0.67, "Ga": -1.01, "Ge": -1.32}, "charges_of_unlike_sites_e": {"Ta1": 0.58, "Ta2": 0.69}, "mean_basin_volumes_Å3": {"Ta": 16.4, "Ga": 15.8, "Ge": 18.8}}, "structure": {"cell": {"a": 6.651, "c": 11.972}, "sites": [["Ta", "4c", 0, 0, 0], ["Ta", "16l", 0.1637, 0.6637, 0.1535], ["Ga", "8h", 0.3675, 0.8675, 0], ["Ge", "4a", 0, 0, 0.25]], "relaxed_in": "r²SCAN", "starting_structure": "a guess, made by putting other elements into another crystal's structure, and relaxing or resizing it with learned potentials"}, "ground_state": {"method": "r²SCAN", "program": "our DFT code", "energy_above_hull_meV_per_atom": 0, "magnetic_order": "none"}, "run_times": {"this_property": ["Our DFT code, r²SCAN single point with Bader charges (16 atoms, 432 k-points): 22 s on 16 vCPUs (AMD EPYC)."]}}